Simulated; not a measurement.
{"series": "Reactions with SiH2Cl2 in the gas: silylation, by its H–SiHCl2, at a precursor's CH2CHCH2", "what_changes": "the precursor, which may be a fragment of one or the product of its earlier exchanges, and may never have been made", "about": "These values are gathered from the members' own records, and the series may have further members that aren't given here. A pair of members is compared in the methods that have both. The methods disagree on it if two put it in opposite orders, each by more than any stated margin, and it's otherwise too close to tell if one is within that margin. Signs are counted likewise. A percentage is null where the mean size is within the margin. Agreement between methods doesn't show that they're right.", "quantities": [{"quantity": "the reaction's enthalpy at 298 K, in kJ/mol", "methods_and_checks": ["Single points in def2-TZVPD in PySCF, on ωB97X-D3(BJ) structures (or in a few cases ωB97X-V's) that the learned potential OrbMol-v2 proposed, with harmonic thermal terms. Each is one reaction of free molecules in the gas, which was listed by rule, and the pair may react faster in another way. Against measurements on small molecules, ωB97M-V missed three of our five marks. Its reaction enthalpies are off by 7 kJ/mol on average (8%) in 27 cases with no transition metal, which passed, and by 20 (24%) in 14 with one, which missed. Its 16 rates of abstraction are off threefold on average, which passed. Its 12 other rates are off twentyfold, and their changes between like cases by 106%, which missed. The worst are its only two of transition metals: Ti(NMe2)4 with NH3 is ten million times too slow, for no known reason, and Fe(CO)4 with H2, which changes spin, 20,000 times too fast. Its 20 activation energies are off by 7 kJ/mol (42%), which missed. In that order CCSD(T), which lacks that Ti case, is off by 6%, 16%, elevenfold, eightfold and 21%. Four more cases have no calculated rate. Nearly all the rates are of silanes and germanes, and none is of Mo, W, Ru, Rh or Ir, nor of an exchange between centres, a silylation, an addition to an oxo or a transfer of O."], "members": [{"member": "Co(CH2CHCH2)(CO)3 + SiH2Cl2 → Co(SiHCl2)(CO)3 + CH3CHCH2", "note": "Its own record has doubts.", "ωB97M-V": 16.1, "PW6B95-D3(BJ)": 10.1, "PBE0-D3(BJ)": 11.4, "r²SCAN-D4": 21.7}, {"member": "Mo(CH2CHCH2)Cp(CO)2 + SiH2Cl2 → Mo(SiHCl2)Cp(CO)2 + CH3CHCH2 (Cp is cyclopentadienyl, C5H5)", "note": "Its own record has doubts.", "ωB97M-V": -0.1, "PW6B95-D3(BJ)": -0.8, "PBE0-D3(BJ)": 0.0, "r²SCAN-D4": 7.9}, {"member": "Ni(CH2CHCH2)Cp + SiH2Cl2 → Ni(SiHCl2)Cp + CH3CHCH2 (Cp is cyclopentadienyl, C5H5)", "note": "Its own record has doubts.", "ωB97M-V": 39.5, "PW6B95-D3(BJ)": 36.8, "PBE0-D3(BJ)": 41.0, "r²SCAN-D4": 52.7}, {"member": "Rh(CH2CHCH2)3 + SiH2Cl2 → Rh(CH2CHCH2)2(SiHCl2) + CH3CHCH2", "ωB97M-V": -82.5, "PW6B95-D3(BJ)": -86.3, "PBE0-D3(BJ)": -83.7, "r²SCAN-D4": -68.5}], "agreement": {"margin": 4.0, "all methods": {"on_each_member's_sign": {"agree": 3, "disagree": 0, "too_close_to_tell": 1}, "on_each_pair's_order": {"agree": 6, "disagree": 0}}, "PW6B95-D3(BJ) against ωB97M-V": {"on_each_member's_sign": {"agree": 3, "disagree": 0, "too_close_to_tell": 1}, "on_each_pair's_order": {"agree": 6, "disagree": 0}, "mean_difference": -3.3, "mean_absolute_difference_as_percent_of_the_mean_size": 9.6, "mean_absolute_difference_in_changes_between_members_as_percent_of_their_mean_size": 4.4}, "PBE0-D3(BJ) against ωB97M-V": {"on_each_member's_sign": {"agree": 3, "disagree": 0, "too_close_to_tell": 1}, "on_each_pair's_order": {"agree": 6, "disagree": 0}, "mean_difference": -1.08, "mean_absolute_difference_as_percent_of_the_mean_size": 5.4, "mean_absolute_difference_in_changes_between_members_as_percent_of_their_mean_size": 5.2}, "r²SCAN-D4 against ωB97M-V": {"on_each_member's_sign": {"agree": 3, "disagree": 0, "too_close_to_tell": 1}, "on_each_pair's_order": {"agree": 6, "disagree": 0}, "mean_difference": 10.2, "mean_absolute_difference_as_percent_of_the_mean_size": 29.5, "mean_absolute_difference_in_changes_between_members_as_percent_of_their_mean_size": 8.0}}}, {"quantity": "the enthalpy of the fastest path's highest saddle over the free reactants at 298 K, in kJ/mol", "methods_and_checks": ["Single points in def2-TZVPD in PySCF, on ωB97X-D3(BJ) structures (or in a few cases ωB97X-V's) that the learned potential OrbMol-v2 proposed, with harmonic thermal terms. Each is one reaction of free molecules in the gas, which was listed by rule, and the pair may react faster in another way. Against measurements on small molecules, ωB97M-V missed three of our five marks. Its reaction enthalpies are off by 7 kJ/mol on average (8%) in 27 cases with no transition metal, which passed, and by 20 (24%) in 14 with one, which missed. Its 16 rates of abstraction are off threefold on average, which passed. Its 12 other rates are off twentyfold, and their changes between like cases by 106%, which missed. The worst are its only two of transition metals: Ti(NMe2)4 with NH3 is ten million times too slow, for no known reason, and Fe(CO)4 with H2, which changes spin, 20,000 times too fast. Its 20 activation energies are off by 7 kJ/mol (42%), which missed. In that order CCSD(T), which lacks that Ti case, is off by 6%, 16%, elevenfold, eightfold and 21%. Four more cases have no calculated rate. Nearly all the rates are of silanes and germanes, and none is of Mo, W, Ru, Rh or Ir, nor of an exchange between centres, a silylation, an addition to an oxo or a transfer of O."], "members": [{"member": "Co(CH2CHCH2)(CO)3 + SiH2Cl2 → Co(SiHCl2)(CO)3 + CH3CHCH2", "note": "Its own record has doubts.", "ωB97M-V": 69.8, "PW6B95-D3(BJ)": 79.7, "PBE0-D3(BJ)": 69.0, "r²SCAN-D4": 74.0}, {"member": "Mo(CH2CHCH2)Cp(CO)2 + SiH2Cl2 → Mo(SiHCl2)Cp(CO)2 + CH3CHCH2 (Cp is cyclopentadienyl, C5H5)", "note": "Its own record has doubts.", "ωB97M-V": 92.3, "PW6B95-D3(BJ)": 88.3, "PBE0-D3(BJ)": 79.6, "r²SCAN-D4": 86.2}, {"member": "Ni(CH2CHCH2)Cp + SiH2Cl2 → Ni(SiHCl2)Cp + CH3CHCH2 (Cp is cyclopentadienyl, C5H5)", "note": "Its own record has doubts.", "ωB97M-V": 54.4, "PW6B95-D3(BJ)": 59.0, "PBE0-D3(BJ)": 44.4, "r²SCAN-D4": 32.8}, {"member": "Rh(CH2CHCH2)3 + SiH2Cl2 → Rh(CH2CHCH2)2(SiHCl2) + CH3CHCH2", "ωB97M-V": 29.9, "PW6B95-D3(BJ)": 32.5, "PBE0-D3(BJ)": 18.9, "r²SCAN-D4": 27.0}], "agreement": {"margin": 4.0, "all methods": {"on_each_member's_sign": {"agree": 4, "disagree": 0}, "on_each_pair's_order": {"agree": 6, "disagree": 0}}, "PW6B95-D3(BJ) against ωB97M-V": {"on_each_member's_sign": {"agree": 4, "disagree": 0}, "on_each_pair's_order": {"agree": 6, "disagree": 0}, "mean_difference": 3.28, "mean_absolute_difference_as_percent_of_the_mean_size": 8.6, "mean_absolute_difference_in_changes_between_members_as_percent_of_their_mean_size": 21.6}, "PBE0-D3(BJ) against ωB97M-V": {"on_each_member's_sign": {"agree": 4, "disagree": 0}, "on_each_pair's_order": {"agree": 6, "disagree": 0}, "mean_difference": -8.62, "mean_absolute_difference_as_percent_of_the_mean_size": 14.0, "mean_absolute_difference_in_changes_between_members_as_percent_of_their_mean_size": 18.1}, "r²SCAN-D4 against ωB97M-V": {"on_each_member's_sign": {"agree": 4, "disagree": 0}, "on_each_pair's_order": {"agree": 6, "disagree": 0}, "mean_difference": -6.6, "mean_absolute_difference_as_percent_of_the_mean_size": 14.1, "mean_absolute_difference_in_changes_between_members_as_percent_of_their_mean_size": 39.8}}}]}